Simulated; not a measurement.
{"series": "Zn clusters on Ru(0001), with a quarter layer of O in hcp hollows (2×2)", "what_changes": "the number of atoms", "about": "These values are gathered from the members' own records, and the series may have further members that aren't given here. A pair of members is compared in the methods that have both. The methods disagree on it if two put it in opposite orders, each by more than any stated margin, and it's otherwise too close to tell if one is within that margin. Signs are counted likewise. A percentage is null where the mean size is within the margin. Agreement between methods doesn't show that they're right.", "quantities": [{"quantity": "heaped less flat, for the whole cluster (positive if flat is lower), in eV", "methods_and_checks": ["Slab DFT in our DFT code, on the lowest flat and heaped clusters that a search with learned potentials and DFT found. Each semilocal method relaxed those, and any hybrid's or VASP's values are single points. A positive binding is a gain. One that breaks or much stretches a bond of the slab counts as reacted, and is used only where no other was found, or where most clusters react. A cluster is heaped if an atom sits on top of others, or stands over 1.2 Å above one and clearly further from the slab, so an upright one counts. Any other is called flat, and can be tilted, puckered or even three-dimensional. Either may be a saddle. This method missed our own marks against measurements. In r²SCAN+rVV10, dimers' binding on metals had a median error of 47% (0.09 eV; always guessing the measured median gives 34%), too strong in 6 of 14, with the right sign in 10 of 11 changes over 0.1 eV. Lone atoms' binding, nearly all on metals, had a median error of 26% (0.53 eV; always guessing the measured median gives 15%), too strong in 21 of 26, with the right sign in 48 of 62 changes over 0.1 eV. Whether the flat cluster of six is the lower gave the observed wetting in 50 of 59 pairs, and wrongly said 'wets' in 9 and 'does not wet' in 0, while guessing that metals alone are wetted gets 50. No nitride, silica or passivated face was among these. The search can miss a form's lowest cluster, and the slab, its mesh or a sheet's cell can be too small. A search of twice the effort from another seed, on 25 random pairs whose surface mostly stays intact, ended over 0.1 eV lower for 8 of 129 structures and as much higher for 1 (by at most 1.2 eV, or 11% of that one's binding against free atoms). It found 6 forms that the first hadn't, and missed 3. With a denser mesh (and a metal one layer thicker) or a wider sheet, the binding per atom of 12 clusters of four against free atoms moved by at most 0.09 eV (2%). Heaped less flat moved by at most 0.11 eV (10% of its mean size), but for one case whose new search missed the lowest heap, by 2.0 eV."], "members": [{"member": "2 atoms", "note": "Its own record lists doubts.", "r²SCAN+rVV10": 1.09, "RPBE": 0.41, "PBEsol": 1.02}, {"member": "3 atoms", "note": "Its heaped form is an upright chain, and not a compact mound. Its own record lists doubts.", "r²SCAN+rVV10": 2.28, "RPBE": 0.96, "PBEsol": 2.14}, {"member": "5 atoms", "note": "A reacted structure lies 0.7 eV lower in r²SCAN+rVV10. Its own record lists doubts.", "r²SCAN+rVV10": 0.73, "PBEsol": 0.71}, {"member": "6 atoms", "note": "A reacted structure lies 0.7 eV lower in r²SCAN+rVV10. Its own record lists doubts.", "r²SCAN+rVV10": 0.57, "RPBE": 0.42, "PBEsol": 0.55}], "agreement": {"margin": 0.05, "all methods": {"on_each_member's_sign": {"agree": 4, "disagree": 0}, "on_each_pair's_order": {"agree": 5, "disagree": 0, "too_close_to_tell": 1}}, "PBEsol against r²SCAN+rVV10": {"on_each_member's_sign": {"agree": 4, "disagree": 0}, "on_each_pair's_order": {"agree": 6, "disagree": 0}, "mean_difference": -0.0625, "mean_absolute_difference_as_percent_of_the_mean_size": 5.4, "mean_absolute_difference_in_changes_between_members_as_percent_of_their_mean_size": 7.5}, "RPBE against r²SCAN+rVV10": {"on_each_member's_sign": {"agree": 3, "disagree": 0}, "on_each_pair's_order": {"agree": 2, "disagree": 0, "too_close_to_tell": 1}, "mean_difference": -0.717, "mean_absolute_difference_as_percent_of_the_mean_size": 54.6, "mean_absolute_difference_in_changes_between_members_as_percent_of_their_mean_size": 68.4}}}, {"quantity": "binding of the last atom, against a lone adatom, in eV", "methods_and_checks": ["Slab DFT in our DFT code, on the lowest flat and heaped clusters that a search with learned potentials and DFT found. Each semilocal method relaxed those, and any hybrid's or VASP's values are single points. A positive binding is a gain. One that breaks or much stretches a bond of the slab counts as reacted, and is used only where no other was found, or where most clusters react. A cluster is heaped if an atom sits on top of others, or stands over 1.2 Å above one and clearly further from the slab, so an upright one counts. Any other is called flat, and can be tilted, puckered or even three-dimensional. Either may be a saddle. This method missed our own marks against measurements. In r²SCAN+rVV10, dimers' binding on metals had a median error of 47% (0.09 eV; always guessing the measured median gives 34%), too strong in 6 of 14, with the right sign in 10 of 11 changes over 0.1 eV. Lone atoms' binding, nearly all on metals, had a median error of 26% (0.53 eV; always guessing the measured median gives 15%), too strong in 21 of 26, with the right sign in 48 of 62 changes over 0.1 eV. Whether the flat cluster of six is the lower gave the observed wetting in 50 of 59 pairs, and wrongly said 'wets' in 9 and 'does not wet' in 0, while guessing that metals alone are wetted gets 50. No nitride, silica or passivated face was among these. The search can miss a form's lowest cluster, and the slab, its mesh or a sheet's cell can be too small. A search of twice the effort from another seed, on 25 random pairs whose surface mostly stays intact, ended over 0.1 eV lower for 8 of 129 structures and as much higher for 1 (by at most 1.2 eV, or 11% of that one's binding against free atoms). It found 6 forms that the first hadn't, and missed 3. With a denser mesh (and a metal one layer thicker) or a wider sheet, the binding per atom of 12 clusters of four against free atoms moved by at most 0.09 eV (2%). Heaped less flat moved by at most 0.11 eV (10% of its mean size), but for one case whose new search missed the lowest heap, by 2.0 eV."], "members": [{"member": "2 atoms", "note": "Its own record lists doubts.", "r²SCAN+rVV10": 0.35, "RPBE": 0.16, "PBEsol": 0.29}, {"member": "3 atoms", "note": "Its heaped form is an upright chain, and not a compact mound. Its own record lists doubts.", "r²SCAN+rVV10": 0.14, "RPBE": 0.07, "PBEsol": 0.11}, {"member": "4 atoms", "note": "A reacted structure lies 0.9 eV lower in r²SCAN+rVV10. Its own record lists doubts.", "r²SCAN+rVV10": 0.41, "RPBE": 0.21, "PBEsol": 0.32}, {"member": "5 atoms", "note": "A reacted structure lies 0.7 eV lower in r²SCAN+rVV10. Its own record lists doubts.", "r²SCAN+rVV10": 0.36, "RPBE": 0.17, "PBEsol": 0.34}, {"member": "6 atoms", "note": "A reacted structure lies 0.7 eV lower in r²SCAN+rVV10. Its own record lists doubts.", "r²SCAN+rVV10": 0.45, "RPBE": 0.22, "PBEsol": 0.35}], "agreement": {"margin": 0.05, "all methods": {"on_each_member's_sign": {"agree": 5, "disagree": 0}, "on_each_pair's_order": {"agree": 5, "disagree": 0, "too_close_to_tell": 5}}, "RPBE against r²SCAN+rVV10": {"on_each_member's_sign": {"agree": 5, "disagree": 0}, "on_each_pair's_order": {"agree": 5, "disagree": 0, "too_close_to_tell": 5}, "mean_difference": -0.176, "mean_absolute_difference_as_percent_of_the_mean_size": 51.5, "mean_absolute_difference_in_changes_between_members_as_percent_of_their_mean_size": 48.5}, "PBEsol against r²SCAN+rVV10": {"on_each_member's_sign": {"agree": 5, "disagree": 0}, "on_each_pair's_order": {"agree": 5, "disagree": 0, "too_close_to_tell": 5}, "mean_difference": -0.06, "mean_absolute_difference_as_percent_of_the_mean_size": 17.5, "mean_absolute_difference_in_changes_between_members_as_percent_of_their_mean_size": 32.4}}}, {"quantity": "energy per atom over the bulk metal, in eV", "methods_and_checks": ["Slab DFT in our DFT code, on the lowest flat and heaped clusters that a search with learned potentials and DFT found. Each semilocal method relaxed those, and any hybrid's or VASP's values are single points. A positive binding is a gain. One that breaks or much stretches a bond of the slab counts as reacted, and is used only where no other was found, or where most clusters react. A cluster is heaped if an atom sits on top of others, or stands over 1.2 Å above one and clearly further from the slab, so an upright one counts. Any other is called flat, and can be tilted, puckered or even three-dimensional. Either may be a saddle. This method missed our own marks against measurements. In r²SCAN+rVV10, dimers' binding on metals had a median error of 47% (0.09 eV; always guessing the measured median gives 34%), too strong in 6 of 14, with the right sign in 10 of 11 changes over 0.1 eV. Lone atoms' binding, nearly all on metals, had a median error of 26% (0.53 eV; always guessing the measured median gives 15%), too strong in 21 of 26, with the right sign in 48 of 62 changes over 0.1 eV. Whether the flat cluster of six is the lower gave the observed wetting in 50 of 59 pairs, and wrongly said 'wets' in 9 and 'does not wet' in 0, while guessing that metals alone are wetted gets 50. No nitride, silica or passivated face was among these. The search can miss a form's lowest cluster, and the slab, its mesh or a sheet's cell can be too small. A search of twice the effort from another seed, on 25 random pairs whose surface mostly stays intact, ended over 0.1 eV lower for 8 of 129 structures and as much higher for 1 (by at most 1.2 eV, or 11% of that one's binding against free atoms). It found 6 forms that the first hadn't, and missed 3. With a denser mesh (and a metal one layer thicker) or a wider sheet, the binding per atom of 12 clusters of four against free atoms moved by at most 0.09 eV (2%). Heaped less flat moved by at most 0.11 eV (10% of its mean size), but for one case whose new search missed the lowest heap, by 2.0 eV."], "members": [{"member": "2 atoms", "note": "Its own record lists doubts.", "r²SCAN+rVV10": 0.03, "RPBE": 0.0, "PBEsol": 0.01}, {"member": "3 atoms", "note": "Its heaped form is an upright chain, and not a compact mound. Its own record lists doubts.", "r²SCAN+rVV10": 0.04, "RPBE": 0.01, "PBEsol": 0.02}, {"member": "4 atoms", "note": "A reacted structure lies 0.9 eV lower in r²SCAN+rVV10. Its own record lists doubts.", "r²SCAN+rVV10": -0.02, "RPBE": -0.03, "PBEsol": -0.03}, {"member": "5 atoms", "note": "A reacted structure lies 0.7 eV lower in r²SCAN+rVV10. Its own record lists doubts.", "r²SCAN+rVV10": -0.05, "RPBE": -0.04, "PBEsol": -0.06}, {"member": "6 atoms", "note": "A reacted structure lies 0.7 eV lower in r²SCAN+rVV10. Its own record lists doubts.", "r²SCAN+rVV10": -0.08, "RPBE": -0.06, "PBEsol": -0.08}], "agreement": {"margin": 0.04, "all methods": {"on_each_member's_sign": {"agree": 1, "disagree": 0, "too_close_to_tell": 4}, "on_each_pair's_order": {"agree": 3, "disagree": 0, "too_close_to_tell": 7}}, "RPBE against r²SCAN+rVV10": {"on_each_member's_sign": {"agree": 1, "disagree": 0, "too_close_to_tell": 4}, "on_each_pair's_order": {"agree": 3, "disagree": 0, "too_close_to_tell": 7}, "mean_difference": -0.008, "mean_absolute_difference_as_percent_of_the_mean_size": 45.5, "mean_absolute_difference_in_changes_between_members_as_percent_of_their_mean_size": 43.8}, "PBEsol against r²SCAN+rVV10": {"on_each_member's_sign": {"agree": 2, "disagree": 0, "too_close_to_tell": 3}, "on_each_pair's_order": {"agree": 6, "disagree": 0, "too_close_to_tell": 4}, "mean_difference": -0.012, "mean_absolute_difference_as_percent_of_the_mean_size": 27.3, "mean_absolute_difference_in_changes_between_members_as_percent_of_their_mean_size": 15.6}}}]}